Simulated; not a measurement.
{"film": "amorphous Ga–Zn oxide (Ga:Zn = 1:1)", "defect": "an added O₂ molecule", "series": "O₂ molecules in amorphous Ga–Zn oxide (Ga:Zn = 1:1), from site to site", "method": "Plane-wave PAW DFT in our DFT code, at the one k-point (¼, ¼, ¼) and at the film's own fixed lattice. r²SCAN found the structures, with the middle of a smooth cutoff at 330 eV in the searches and then at 540 eV. HSE06, DD-PBE0 and HISS are single points at those structures, at 510 eV. DD-PBE0 has 1/ε∞ = 0.306 of exact exchange, by the film's calculated ε∞, and HISS is a double range-separated hybrid. An even number of electrons was relaxed without spin, and then tested for a lower magnetic state in r²SCAN, but not in the hybrids. \"HSE06, relaxed\" is no single point, but has each structure converged again in HSE06. At each charge DFT relaxed starting structures about the site. Where a first round of those gave a form of the wanted sort, with an even number of electrons, a learned potential proposed more. The lowest form of that sort was taken, which needn't be the lowest in the cell. Where hops were searched, it then settled, step by step, into any lower minimum that it reaches with its charge kept, either over less than 0.2 eV or, if that minimum is no hop away, by a way no higher than its lowest hop. The film wasn't annealed about it. The two added O stay bonded: as a molecule at 0, a superoxide at −1 and a peroxide at −2. Unlike other even forms, the molecule was relaxed with spin, as a triplet, and has to keep at least 1.4 of its spin of 2 on its own atoms. Two separate added O may lie lower, and so may the charge −4, as two oxide ions. The first starts lay within about 3.5 Å of the chosen O, and were followed wherever they relaxed to. No dispersion correction was added, which would lower a molecule's energy in the film. Its turning and rattling are treated as harmonic vibrations, which is crude in a wide void. A hop moves the defect by over 1.5 Å, or changes which anions are bonded to each other. It keeps its charge all the way, and in r²SCAN has a barrier back of at least 0.15 eV. Ways on which the charge leaves for a band weren't aimed at, and don't count. A hop may only cross the void that it's in, and leaving that can take several times as much, so the lowest doesn't show how mobile it is. It starts beside its cell's widest void, so the barriers to leaving that are probably higher than those between narrower places. Only the triplet's moves to other voids were aimed at, and at most sites only to those in which the molecule has at least 1.6 of its spin. That shuts out narrow voids, and any where it shares its spin with the film's O. A way counts if it keeps 1.4 at every minimum, though it may have less at a saddle. Splitting, or bonding to the film's O as a singlet, may be easier. A hop's barrier is r²SCAN's highest saddle over the start, with no zero-point energy or correction for images. Where it has several, those within 0.1 eV of that one were tested too, and some lower ones, as where its prefactor is large. Its rate adds the waiting time over any of them that lengthens the wait by a quarter or more in some method. An untested one may still be the slowest. A rate is along that one way, and counts no time in any minimum but the start. A hop's end may fall further. A single hop may be undone, so these aren't the activation energies of diffusion. Climbing-image nudged elastic bands (NEBs) ran towards the likeliest neighbouring minima. A saddle was sought at each hump, and any that converged was relaxed down both sides, until saddles, or NEBs with no hump, joined the two ends, or a few rounds had run. The lowest hops found are given, with each sort of end in turn. Rates are from harmonic transition-state theory with quantum modes and no thermal expansion, times Skodje and Truhlar's tunnelling factor for a parabolic barrier. A prefactor is one saddle's rate divided by exp(−barrier/kT), so it includes the zero-point energy, which the barrier leaves out. Every method's rate has r²SCAN's prefactor, in which any other mode within 15 cm⁻¹ of zero counts as 15. The modes are the whole cell's, at the lower cutoff. Structures and charges are r²SCAN's. A way that was still unjoined after a few rounds of NEBs was dropped, unless those put it under every joined hop, in which case more were run. In, Ga and Zn count as bonded to O, F or N within 2.65, 2.35 and 2.5 Å, and to Cl within 0.35 more. Two anions are bonded within 2.1 Å, or 2.3 with Cl. A metal's count of O leaves out an added O₂. Its bond to O is broken or made if it passes that length by 0.15 Å on both sides.", "film's_making": "The film is modelled by 8 cubic, periodic and stoichiometric cells of 162 atoms, with no surface and no hydrogen of their own. A learned potential cooled each from a melt, at 10 K/ps from 1,900 to 700 K, at no pressure. r²SCAN relaxed the cells to zero pressure, though a cube keeps a shear stress of about 1 GPa, and aged them: it put a vacancy (neutral, and +2) or a proton at each O, or a hydride beside each metal atom, relaxed, undid that and relaxed again, and kept any form that was over 0.04 eV lower with no O–O or metal–metal bond. A wider search can still find lower ones. A sputtered or ALD film isn't made so, and its structure may differ.", "known_errors": "At 14 sites of seven such defects in two compositions, r²SCAN's search was repeated with about twice the starts and paths. Two, of F and Cl in an O's place, found lower starts and hadn't ended. Of the others' 14 lowest barriers, eight stayed within 0.05 eV, and six fell, by 3 to 23%, so a lower hop is often missed. Converged again in cells four times as large, in r²SCAN at the lower cutoff, 13 barriers moved by 0.06 eV (root mean square; 4% of their mean), and one of them by about 20%. Another, which moves 26 atoms, didn't converge there. At the same structures, 94 r²SCAN barriers, none of them O₂'s, differed in VASP by 0.05 eV (root mean square; 4% of their mean), and the oxide ion's by 9%. Against the RPA at the same structures, 131 barriers of F, Cl, N₂ and the oxide ion differed by 8% in r²SCAN, 4% in HSE06, 5% in DD-PBE0 and 14% in HISS (root mean squares, over their mean of 1.3 eV). These defects' prefactors weren't tested, and nor was the harmonic approximation.", "lab_check": "We know of no measured barrier or rate that is surely this defect's, so these values are unchecked.", "cell": {"atoms": "Ga36 Zn36 O90", "side_Å": 12.65, "film's_density_g/cm³": 5.17}, "site": "cell 8, site 145, an O that was chosen beside its cell's widest void", "charges": [{"charge": "0", "start": {"it_is": "a triplet O₂ molecule", "bonds": ["O–O at 1.204 Å"], "its_anions": [{"atom": "O", "its_metals_(and_how_many_O_each_has)": "none", "Bader_charge_e": -0.08, "spin": 0.89}, {"atom": "O", "its_metals_(and_how_many_O_each_has)": "none", "Bader_charge_e": -0.03, "spin": 0.95}]}, "other_charges'_lowest_forms,_with_electrons_at_the_conduction_edge": {"−1": {"away_Å": 0.6, "over_this_start,_with_that_move_but_no_barrier_eV": {"r²SCAN": -0.6, "HSE06": -0.85, "DD-PBE0": -1.33, "HISS": -1.15, "HSE06, relaxed": -0.87}}, "−2": {"away_Å": 1.0, "over_this_start,_with_that_move_but_no_barrier_eV": {"r²SCAN": -1.1, "HSE06": -1.54, "DD-PBE0": -2.51, "HISS": -2.13, "HSE06, relaxed": -1.58}}}, "search": "12 relaxations at neighbouring places, 10 NEBs and 7 saddles, some of which may be the same", "hops": [{"hop": "O₂ moves to another place", "its_move_Å": 4.38, "saddles_on_the_way": 3, "film's_change": {"furthest_move": "O by 4.74 Å", "move_over_0.5_Å": "5 O, 1 Zn and 1 Ga", "bonds_broken": "2 Zn–O", "bonds_made": "1 Ga–O and 2 Zn–O"}, "saddle": {"its_unstable_mode_moves_most": "O", "bonds": ["O–O at 1.222 Å"], "its_anions": [{"atom": "O", "its_metals_(and_how_many_O_each_has)": "none", "Bader_charge_e": -0.09, "spin": 0.87}, {"atom": "O", "its_metals_(and_how_many_O_each_has)": "none", "Bader_charge_e": -0.07, "spin": 0.9}], "atoms_within_3.5_Å_of_the_moving_O_xyz": "O 0.00 0.00 0.00; O 1.06 -0.48 -0.37; O -0.52 2.40 -0.51; O 0.53 -1.55 2.00; Ga 0.52 -2.65 0.48; Ga -0.33 1.65 -2.19; Zn 1.06 2.51 0.66; Ga 0.08 0.07 2.82; O -1.35 0.11 -2.49; O 0.13 -2.69 -1.32; O 2.65 1.38 0.33; O 1.44 1.10 -2.43; Ga -0.72 -1.64 -2.55; O 0.68 1.91 2.51; O -1.79 0.00 2.76", "imaginary_wavenumber_cm⁻¹": 56}, "end": {"it_is": "a triplet O₂ molecule", "bonds": ["O–O at 1.213 Å"], "its_anions": [{"atom": "O", "its_metals_(and_how_many_O_each_has)": "none", "Bader_charge_e": -0.07, "spin": 0.9}, {"atom": "O", "its_metals_(and_how_many_O_each_has)": "none", "Bader_charge_e": -0.07, "spin": 0.89}]}, "end_over_the_start_eV": {"r²SCAN": 0.06, "HSE06": 0.07, "DD-PBE0": 0.05, "HISS": 0.06, "HSE06, relaxed": 0.06}, "barrier_eV": {"r²SCAN": 0.88, "HSE06": 0.98, "DD-PBE0": 0.97, "HISS": 0.99, "HSE06, relaxed": 0.97}, "barrier's_range_across_methods": {"eV": 0.11, "percent_of_their_mean": 11}, "zero-point_change_eV": 0.03, "rates": {"100 °C": {"prefactor_THz": 0.36, "log10_of_the_rate_per_second": {"r²SCAN": -0.3, "HSE06": -1.6, "DD-PBE0": -1.6, "HISS": -1.8, "HSE06, relaxed": -1.5}, "range_in_decades": 1.5}, "250 °C": {"prefactor_THz": 0.4, "log10_of_the_rate_per_second": {"r²SCAN": 3.1, "HSE06": 2.2, "DD-PBE0": 2.2, "HISS": 2.1, "HSE06, relaxed": 2.3}, "range_in_decades": 1.0}, "400 °C": {"prefactor_THz": 0.42, "log10_of_the_rate_per_second": {"r²SCAN": 5.0, "HSE06": 4.3, "DD-PBE0": 4.3, "HISS": 4.2, "HSE06, relaxed": 4.4}, "range_in_decades": 0.8}}}], "notes": ["In r²SCAN, HSE06, DD-PBE0, HISS and relaxed HSE06, another charge's lowest form lies under the top of every hop that was found, so it may sooner change its charge in a film that has free electrons. Doing so in place may take more."]}], "note_on_the_runs": "A run of rough relaxations has up to four, with the time of all and the steps of the longest.", "run_times": ["rough r²SCAN relaxations of a search, in our DFT code, 3 runs (164 atoms): 662 to 1,790 s each on 8 vCPUs (AMD EPYC, AMD EPYC 9755, Intel Xeon).", "rough r²SCAN bands, with their saddles and descents, in our DFT code, 10 runs (164 atoms): 379 to 6,519 s each on 8 vCPUs (AMD EPYC, AMD EPYC 9755, Intel Xeon, Intel Xeon 6975P-C).", "r²SCAN saddle search and single point, in our DFT code (164 atoms): 1,397 s on 16 vCPUs (Intel Xeon).", "single points in HSE06, DD-PBE0, HISS, with the search for lower states, in our DFT code, 2 runs (164 atoms): 203 to 221 s each on one H100.", "HSE06 saddle search and single point, in our DFT code (164 atoms): 94 s on one H100.", "r²SCAN relaxation and single point, in our DFT code (164 atoms): 1,211 s on 16 vCPUs (Intel Xeon).", "HSE06 relaxation and single point, in our DFT code (164 atoms): 78 s on one H100.", "the whole cell's rough r²SCAN force constants, by finite differences, in our DFT code, 2 runs (164 atoms): 261 to 270 s each on one H100."]}